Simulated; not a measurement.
{"formula": "LiHfAu", "space_group": "P4/nmm", "property": "plasma frequency and Fermi velocity", "method": {"name": "r²SCAN", "program": "The DFT code and BoltzTraP2 26.3.1", "known_error": "In our tests on 28 metals, its plasma frequencies missed the measured ones by 13% in the median and were mostly too high, most of all in the magnets Fe and FeSn, at 1.7 and 2.6 times the measured."}, "notes": ["BoltzTraP2 interpolated the bands from 192 irreducible k-points. The sums over the Fermi surface are at 300 K, without spin–orbit coupling. The plasma frequency is Drude's, unscreened. All electrons are taken to have one mean free path λ, which isn't calculated. Correlations that make electrons heavier are left out."], "values": {"plasma_frequency_eV": 4.64, "rms_fermi_velocity_1e5_m_per_s": 5.05, "resistivity_times_mean_free_path_1e-16_ohm_m2": 12.2, "lowest_plasma_frequency_eV": 4.18, "highest_plasma_frequency_eV": 4.85, "resistivity_times_mean_free_path_along_best_axis_1e-16_ohm_m2": 11.3, "resistivity_times_mean_free_path_along_worst_axis_1e-16_ohm_m2": 14.6}, "structure": {"origin_choice": 2, "cell": {"a": 3.333, "c": 9.563}, "sites": [["Li", "2c", 0.25, 0.25, 0.0718], ["Hf", "2c", 0.25, 0.25, 0.397], ["Au", "2c", 0.25, 0.25, 0.774]], "relaxed_in": "r²SCAN", "starting_structure": "a guess, made by putting other elements into another crystal's structure, and relaxing or resizing it with learned potentials"}, "ground_state": {"method": "r²SCAN", "program": "dft", "energy_above_hull_meV_per_atom": 0, "magnetic_order": "none"}, "notes_on_the_results": {"notes": ["The plasma frequency is 4.85 eV in the ab plane and 4.18 along c, with a root mean square of 4.64. On their own k-mesh, these sums have 0.57 states per eV and atom at the Fermi level.", "The resistivity times λ is 11.3 × 10⁻¹⁶ Ω m² in the ab plane and 14.6 along c, with a harmonic mean of 12.2."]}, "run_times": {"this_property": ["r²SCAN single point with band energies, 3 runs (6 atoms, 392 k-points): from 15 s (bands at 84 k-points) to 38 s (bands at 320 k-points) on 4 vCPUs (Intel Xeon), summing to 74 s.", "BoltzTraP2, band interpolation and Boltzmann transport, 2 runs (6 atoms, 4 bands): 7 s (84 irreducible k-points) and 7 s (192 irreducible k-points) on 4 vCPUs (AMD EPYC).", "Together these used 5.9 vCPU-minutes."]}}